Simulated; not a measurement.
{"formula": "SrAl3CmO7", "space_group": "Cmm2", "property": "effective masses", "method": {"name": "r²SCAN without spin–orbit coupling or phonons, as the bare bands' conductivity masses, averaged over each edge's carriers at 300 K", "program": "The DFT code and BoltzTraP2 26.3.1"}, "notes": ["A carrier's mass is the harmonic mean over directions.", "The distance to the next band is the least at one k-point, among the states within 0.1 eV of the edge.", "The moments are held in their order, which a real crystal may have lost at 300 K. Another order, even of nearly the same energy, can halve or double a heavy mass.", "In reality an actinide's 5f bands are much changed by spin–orbit coupling and by correlation, which are left out, so the figures for any edge that is made of them are only a rough guide.", "Coordinates of k are in the reciprocal axes of the conventional cell.", "The remaining notes are on the crystal's structure and ground state.", "Nearly all the compounds of Cm from which the hull is built are copies of like elements' compounds, so a missing competing phase is likelier than usual.", "The gap in r²SCAN is typically 20 to 30% too narrow, by our tests.", "With spin–orbit coupling a gap in r²SCAN is usually too narrow, so it needn't be nearer the real one than the gap without.", "r²SCAN can choose the wrong magnetic order, or give one to a crystal that really has none."], "caution": "Some of these results are doubtful; see the notes after them.", "structure": {"cell": {"a": 11.061, "b": 11.122, "c": 5.176}, "sites": [["Sr", "4e", 0, 0.161, 0], ["Al", "4c", 0.25, 0.25, 0.4943], ["Al", "4d", 0.1461, 0, 0.5296], ["Al", "4e", 0, 0.3584, 0.4514], ["Cm", "4d", 0.3384, 0, 0.9776], ["O", "2a", 0, 0, 0.6494], ["O", "2b", 0, 0.5, 0.3007], ["O", "4d", 0.1547, 0, 0.1966], ["O", "4e", 0, 0.3695, 0.7868], ["O", "8f", 0.1259, 0.2911, 0.304], ["O", "8f", 0.2166, 0.1231, 0.6882]], "relaxed_in": "r²SCAN", "starting_structure": "a guess, made by putting other elements into another crystal's structure, with its cell estimated from like compounds, by learned potentials and a fit to DFT's volumes"}, "values": {"electron_mass_mₑ": 0.48, "electron_masses_by_direction_mₑ": {"along b": 0.45, "along c": 0.48, "along a": 0.5}, "electron_density_of_states_mass_mₑ": 0.46, "effective_density_of_conduction_states_at_300_K_per_cm3": 7.8e+18, "conduction_bottom_at": "Γ", "distance_to_the_next_conduction_band_of_its_spin_eV": 0.3, "hole_mass_mₑ": 33, "hole_masses_by_direction_mₑ": {"along c": 27, "along a": 36, "along b": 36}, "hole_density_of_states_mass_mₑ": 22, "effective_density_of_valence_states_at_300_K_per_cm3": 2.5e+21, "valence_top_at": "zone-boundary point k = (0, 1, 0.5)", "distance_to_the_next_valence_band_of_its_spin_eV": 0.01}, "ground_state": {"method": "r²SCAN", "program": "dft", "energy_above_hull_meV_per_atom": 3, "magnetic_order": "antiferromagnetic"}, "notes_on_the_results": {"on_the_method": {"known_error": "We have no test on magnets or on bands as narrow as its holes', whose masses depend strongly on the functional, and whose real carriers often hop as small polarons."}}, "run_times": {"this_property": ["r²SCAN single point with band energies, 7 runs (24 atoms, 128 k-points, spin-polarised): from 70 s (bands at 110 k-points) to 8.3 min (bands at 320 k-points) on 16 vCPUs, summing to 22 min.", "BoltzTraP2, band interpolation and Boltzmann transport (24 atoms, 16 bands, 236 irreducible k-points): 21 s on 4 vCPUs (AMD EPYC).", "Together these used 5.8 vCPU-hours."]}}